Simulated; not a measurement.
{"formula": "BaPdAl4", "space_group": "Cmcm", "property": "orbital make-up of the electronic states", "method": {"name": "r²SCAN, with Löwdin's projections of the states", "program": "our DFT code", "known_error": "In our tests on 61 crystals, our DFT code and VASP agreed within 0.05 eV on a centre and 1 point on a share nine times in ten, but another choice of orbitals often changes a share by 10 to 60% of itself, and typically moves a centre by 0.1 eV, or by 0.3 for an early metal's d and 0.7 for a metal's p."}, "notes": ["Our DFT code projects the states on free atoms' orbitals, made orthogonal by Löwdin's method, and our own script averages over energy, so counts and shares are approximate.", "A shell's centre is the mean energy of the middle 80% of its filled states, over all its element's atoms, and its marks are the means around their 10% and 90% points. Its count includes its share of the bonds, so a formally empty shell has one too.", "Energies are from the Fermi level, and states are counted down to −12 eV, or −17 for Ba 5p and Al 3p. A shell may have gaps between its marks, so its centre is a mean and needn't be a level. Weight in a distant band can pull a mark far out, and the centre too.", "Densities of states are of both spins, and are converged to about 5%, except beside narrow peaks and in dips. Those at the Fermi level are averaged over about 0.1 eV, so beside a steep edge they take in its tail.", "The rest of the states lies in shells that aren't named, such as most elements' outer s, or in no orbital, as between the atoms. Most metals' empty p shells aren't projected on, so their neighbours' counts and shares take in part of that weight.", "The empty d shell of Ba is projected on for the shares, and not for the counts.", "The d shell of Ba is wide enough to take in part of the neighbours' states, so its weight at the Fermi level can be too high.", "These states are calculated without spin–orbit coupling, which would split Ba 5p."], "structure": {"cell": {"a": 4.365, "b": 16.808, "c": 6.959}, "sites": [["Ba", "4c", 0, 0.3838, 0.25], ["Pd", "4c", 0, 0.7221, 0.25], ["Al", "4a", 0, 0, 0], ["Al", "4c", 0, 0.5769, 0.25], ["Al", "8f", 0, 0.1923, 0.058]], "relaxed_in": "r²SCAN", "starting_structure": "a guess, made by putting other elements into a known structure and scaling its cell"}, "values": {"filled_shells": {"Ba 5p": {"electrons_per_atom": 5.9, "centre_eV": -12.99, "lower_mark_eV": -13.1, "upper_mark_eV": -10.6}, "Pd 4d": {"electrons_per_atom": 9.3, "centre_eV": -4.13, "lower_mark_eV": -5.4, "upper_mark_eV": -2.7}, "Al 3p": {"electrons_per_atom": 2.2, "centre_eV": -2.68, "lower_mark_eV": -7.4, "upper_mark_eV": -0.5}}, "states_at_the_fermi_level_per_eV_per_atom": 0.32, "mean_states_per_eV_per_atom_in_ranges_from_the_fermi_level": {"−1.5 to 0 eV": 0.52, "−0.3 to 0 eV": 0.34, "0 to 0.3 eV": 0.32, "0 to 1.5 eV": 0.33}, "shares_at_the_fermi_level_percent": {"Al 3p": 57, "Ba 5d": 21, "Pd 4d": 6, "the rest": 15}, "states_at_the_fermi_level_per_eV_per_atom_of_its_element": {"Ba 5d": 0.4, "Pd 4d": 0.12, "Al 3p": 0.27}}, "ground_state": {"method": "r²SCAN", "program": "our DFT code", "energy_above_hull_meV_per_atom": 138, "magnetic_order": "none"}, "notes_on_the_results": {"notes": ["Within 1.5 eV of the Fermi level the density of states, per eV and atom and averaged over about 0.1 eV, is highest (0.69) at −0.80 eV. It stays above half of that from −2.28 to −0.18 eV, which reaches beyond those 1.5 eV. Within 1.5 eV of the Fermi level it is lowest (0.29) at +0.65 eV."]}, "run_times": {"this_property": ["Our DFT code, r²SCAN single point with density of states, 2 runs (12 atoms, 405 k-points, 2,560-point k-mesh for the density of states): 24 to 53 s each on 16 vCPUs.", "Of these, the runs added for the analysis of the shells (methods run: r²SCAN) used 6.4 vCPU-minutes.", "Of these, the runs added for the analysis of the Fermi level (methods run: r²SCAN) used 14 vCPU-minutes.", "A calculation may also rest on runs that weren't added for it."]}}